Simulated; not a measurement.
{"series": "Adsorption of CCTBA on bixbyite In₂O₃(111)", "what_changes": "how the surface is ended", "about": "These values are gathered from the members' own records, and the series may have further members that aren't given here. A pair of members is compared in the methods that have both. The methods disagree on it if two put it in opposite orders, each by more than any stated margin, and it's otherwise too close to tell if one is within that margin. Signs are counted likewise. A percentage is null where the mean size is within the margin. Agreement between methods doesn't show that they're right.", "quantities": [{"quantity": "adsorption energy, in eV", "methods_and_checks": ["Plane-wave PAW DFT, with one adsorbate in a periodic slab's cell. A learned potential proposed the poses, r²SCAN+rVV10 relaxed the best, and the other functionals took its lowest structure, which they relaxed again on metals and left as it was elsewhere, so another form may be lower in them. Each value is for the lowest structure found in which the adsorbate stays whole, counted from the clean slab and the free adsorbate, and is negative for binding. A member that reacted in every start, or in effect in its lowest structure, is missing. Reactions weren't searched for and no barrier was calculated, so a member with no remark on a lower product may be only metastable too. Members can also differ in their cell, as each one's coverage shows, and unlike surfaces in their slab's thickness and in how fully they're ended."], "members": [{"member": "bare bixbyite In₂O₃(111)", "note": "0.6 per nm²; C bonded to the surface's O at 1.31 Å, with 1 In–O bond of the slab opened; the search also met a lower product of a reaction, at -2.98 eV in r²SCAN+rVV10; that product may have a partly filled band, so its energy may depend more than usual on the coverage; its class is unchecked against measurements; its own record has a doubt", "r²SCAN+rVV10": -1.77, "rev-vdW-DF2": -1.07, "RPBE-D3": -0.68, "HSE06-D3": -1.92, "ωB97M-V": -1.76}, {"member": "fluorinated bixbyite In₂O₃(111), with 3.4 bridging F per nm²", "note": "0.6 per nm²; O partly bonded to the surface's In at 2.52 Å; its class is unchecked against measurements", "r²SCAN+rVV10": -1.14, "rev-vdW-DF2": -0.81, "RPBE-D3": -0.82, "HSE06-D3": -1.22, "ωB97M-V": -1.17}, {"member": "hydroxylated bixbyite In₂O₃(111), with 3.4 bridging OH per nm²", "note": "0.6 per nm²; C bonded to the surface's O at 1.26 Å, with 2 In–O bonds of the slab opened; its class is unchecked against measurements", "r²SCAN+rVV10": -1.27, "rev-vdW-DF2": -0.77, "RPBE-D3": -0.55, "HSE06-D3": -1.37, "ωB97M-V": -1.1}], "agreement": {"margin": 0.05, "all methods": {"on_each_member's_sign": {"agree": 3, "disagree": 0}, "on_each_pair's_order": {"agree": 1, "disagree": 2}}, "rev-vdW-DF2 against r²SCAN+rVV10": {"on_each_member's_sign": {"agree": 3, "disagree": 0}, "on_each_pair's_order": {"agree": 2, "disagree": 0, "too_close_to_tell": 1}, "mean_difference": 0.51, "mean_absolute_difference_as_percent_of_the_mean_size": 36.6, "mean_absolute_difference_in_changes_between_members_as_percent_of_their_mean_size": 58.7}, "RPBE-D3 against r²SCAN+rVV10": {"on_each_member's_sign": {"agree": 3, "disagree": 0}, "on_each_pair's_order": {"agree": 1, "disagree": 2}, "mean_difference": 0.71, "mean_absolute_difference_as_percent_of_the_mean_size": 51.0, "mean_absolute_difference_in_changes_between_members_as_percent_of_their_mean_size": 122.2}, "HSE06-D3 against r²SCAN+rVV10": {"on_each_member's_sign": {"agree": 3, "disagree": 0}, "on_each_pair's_order": {"agree": 3, "disagree": 0}, "mean_difference": -0.11, "mean_absolute_difference_as_percent_of_the_mean_size": 7.9, "mean_absolute_difference_in_changes_between_members_as_percent_of_their_mean_size": 11.1}, "ωB97M-V against r²SCAN+rVV10": {"on_each_member's_sign": {"agree": 3, "disagree": 0}, "on_each_pair's_order": {"agree": 2, "disagree": 1}, "mean_difference": 0.05, "mean_absolute_difference_as_percent_of_the_mean_size": 5.0, "mean_absolute_difference_in_changes_between_members_as_percent_of_their_mean_size": 31.7}}}]}